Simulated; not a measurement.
{"property": "local vibrational modes of a defect", "host": "α-Al₂O₃", "formula": "Al2O3", "defect": "C on a site of Al paired with Cl on a site of O", "symbol": "C_Al–Cl_O", "charge": "0", "space_group_of_the_host": "R-3c", "series": ["Local modes of C on a site of Al paired with another defect, in α-Al₂O₃", "Local modes of C_Al–Cl_O in α-Al₂O₃, by charge", "Local modes of C_Al–Cl_O(0) across hosts"], "method": "Every value is calculated by DFT, and not measured, in the plane-wave PAW program VASP 6.6.1, and is in the meta-GGA r²SCAN unless it's under another method's name. The cell has 80 sites, on the lattice of r²SCAN in our DFT code, with one mean-value k-point, a cutoff of 500 eV and the PAW files Al, C_GW_new, Cl_GW and O_GW_new. Each run began with a rough one in PBEsol. The form and spin that it starts from were the lowest at this charge in HSE06, in a search of many sites, shapes and spins in our DFT code, on an earlier build, in which this charge is stable for some Fermi levels. That leaves out states whose carrier spreads into the host's bands. Such a search misses a lower form in about 4% of cases. r²SCAN relaxed that start, and moved the light atom (C#1) by ±0.02 Å along three axes. The other force constants began as the perfect supercell's in r²SCAN, with guessed springs for new bonds. Those that a local mode needs were then calculated, by further moves along it, until at least 95% of it lay along calculated moves. That analysis is by our own code. To compare methods, the screened hybrid HSE06 and the GGAs PBEsol and RPBE were each set to relax the defect in that cell, and to move it there along the highest of those modes, up to three (only the highest of a degenerate set), allowing for a small change in their shape. All keep that one lattice. Each method's own would change its values. There is no dispersion term, spin–orbit coupling, temperature or zero-point expansion of the lattice.", "lab_check": "For modes of heavier atoms, r²SCAN passed a check against 45 measured lines in semiconductors, with none in an oxide. It found no mode for one. Its harmonic values of the rest were 2.0% off on average and 9% at worst, and its changes between defects in one host were 8% off, with the right sign in 269 of the 270 that were over 3%. HSE06 was about 2% off, and PBEsol and RPBE 3 to 4% too low. Over both H and heavier atoms, 45 isotope shifts were 4.6% off. Most of the measured lines were read in abstracts, reviews and tables, and no mode in a gap of the host's bands was among them.", "known_error": "In 95 defects in oxides, nitrides and other crystals with wide gaps, a cell of about twice this size changed local modes by 0.5% on average and 2.6% at most, but for one that relaxed otherwise. A 2×2×2 k-mesh changed those of about 120 defects by 0.2% on average and 3% at most. Harder PAW files at 950 eV changed 115 defects' modes by 0.5% on average and 7% at most. Moving every atom changed three defects' by at most 0.2%. A mode near a band's edge can count as local in one cell and not in another, and one can be missed if it's weakly localised, above all in a gap, or if it lies mostly on a displaced neighbour. Under 1,000 cm⁻¹ HSE06's values, which come from its forces, are now and then rough. ", "definitions": "A local mode here lies outside the perfect crystal's phonon bands (over 1% above their top, or in a gap and 2.5% clear of them), and has at least 30% of its kinetic energy on the light atoms and their neighbours. The defect's other atoms may have modes of their own, which are given apart, and only where they were calculated and lie over 2% above the bands. The point group is that of the atoms within about 3 Å of the defect, to 0.05 Å. Modes that it makes degenerate are given as one, at their mean, since the cell's shape and its k-points can split them, and can lower the point group too. Wavenumbers are harmonic unless they're called anharmonic, and are for each element's commonest isotope. Whether a mode shows in infrared absorption or Raman scattering isn't calculated. A light atom's force constants and own wavenumbers are with every other atom held, along its three principal axes, and aren't lines of a spectrum. Its quartiles are those of the wavenumbers among which its kinetic energy along that axis is shared once all atoms move. Inside the host's bands these are rough, since they rest mostly on the perfect crystal's force constants, and are no sharp lines. A small v is a vacancy.", "notes": ["In its shape's description a list of an atom's neighbours stops at twelve, so more can lie within its range of lengths."], "structure_in_r²SCAN": {"shape": "One C lies between the sites, with 2 O at 1.38 to 1.41 Å, 1 Cl at 2.01 Å and 1 Al at 2.17 Å. One Cl lies on a 4-fold site of O, with 1 C at 2.01 Å, 3 Al at 2.17 to 2.36 Å and 8 O at 2.61 to 2.76 Å. A 6-fold site of Al is empty, 1.53 Å from the C and 1.63 Å from the Cl. Those two atoms are 2.01 Å apart.", "point_group": "C1", "atoms_Å": {"C#1": "0.000 0.000 0.000", "O#2": "0.788 -1.007 -0.517", "O#3": "-1.307 0.118 -0.525", "Cl#4": "0.923 1.595 -0.812", "Al#5": "0.144 0.316 2.137"}, "largest_force_left_eV/Å": 0.009}, "electrons_in_r²SCAN": {"net_spin_μB": 0, "least_gap_within_one_spin_at_the_k_point_eV": 3.66, "energies_of_other_net_spins_above_it_unrelaxed_eV": {"2 μB": 2.67}}, "top_of_the_host's_phonon_bands_in_r²SCAN": "877 cm⁻¹, from the force constants of a perfect cell of 190 sites. Those lack the long-range field of the longest longitudinal optical waves, which may lie higher, or in a gap. Without that field a gap among the optical bands can also close, and a mode in it then isn't listed.", "local_modes": [{"r²SCAN_wavenumber_cm⁻¹": 1087, "degeneracy": 1, "lies": "24% above the host's phonon bands", "shares_of_its_kinetic_energy": {"C#1": 0.64, "O#2": 0.24, "O#3": 0.07}, "moves_for_a_longest_of_1": {"C#1": "-0.08 0.68 0.73", "O#2": "0.17 -0.41 -0.30", "O#3": "-0.15 -0.14 -0.21", "Al#5": "-0.01 0.00 -0.05"}, "changes_of_bonds_with_those_moves": {"C#1–O#2": 1.32, "C#1–O#3": 0.34, "C#1–Cl#4": -0.17, "C#1–Al#5": -0.87}, "direction_of_C#1's_move": "43° from the c axis", "isotopes_in_r²SCAN": [{"change": "¹³C in place of ¹²C at C#1", "wavenumber_cm⁻¹": 1060, "shift_cm⁻¹": -26.7}, {"change": "¹⁸O in place of ¹⁶O at O#2", "wavenumber_cm⁻¹": 1072, "shift_cm⁻¹": -14.2}], "by_method_cm⁻¹": {"r²SCAN": 1087, "HSE06": 1129, "PBEsol": 1051, "RPBE": 1046}, "methods'_range_as_%_of_their_mean": 7.7}, {"r²SCAN_wavenumber_cm⁻¹": 964, "degeneracy": 1, "lies": "10% above the host's phonon bands", "motion": "C#1 moves to and fro between O#2 and O#3, lengthening one distance as it shortens the other: an asymmetric stretch.", "shares_of_its_kinetic_energy": {"C#1": 0.54, "O#3": 0.18, "O#2": 0.05}, "moves_for_a_longest_of_1": {"C#1": "0.93 -0.20 0.32", "O#2": "-0.23 0.13 0.07", "O#3": "-0.39 -0.05 -0.30"}, "changes_of_bonds_with_those_moves": {"C#1–O#2": -0.81, "C#1–O#3": 1.46, "C#1–Cl#4": -0.13, "C#1–Al#5": -0.38}, "direction_of_C#1's_move": "71° from the c axis", "isotopes_in_r²SCAN": [{"change": "¹³C in place of ¹²C at C#1", "wavenumber_cm⁻¹": 944, "shift_cm⁻¹": -19.5}, {"change": "¹⁸O in place of ¹⁶O at O#3", "wavenumber_cm⁻¹": 954, "shift_cm⁻¹": -9.3}], "by_method_cm⁻¹": {"r²SCAN": 964, "HSE06": 1031, "PBEsol": 953, "RPBE": 939}, "methods'_range_as_%_of_their_mean": 9.5}], "light_atoms_in_r²SCAN": [{"atom": "C#1", "neighbours_Å": {"O#2": 1.379, "O#3": 1.413, "Cl#4": 2.014, "Al#5": 2.165}, "principal_axes": [{"axis": "-0.05 0.66 0.75", "force_constant_eV/Å²": 36.9, "own_wavenumber_cm⁻¹": 914, "quartiles_cm⁻¹": [560, 1090, 1090]}, {"axis": "0.92 -0.27 0.30", "force_constant_eV/Å²": 28.2, "own_wavenumber_cm⁻¹": 800, "quartiles_cm⁻¹": [500, 960, 960]}, {"axis": "0.40 0.70 -0.59", "force_constant_eV/Å²": 16.2, "own_wavenumber_cm⁻¹": 607, "quartiles_cm⁻¹": [390, 590, 760]}]}], "bonds_by_method_Å": {"mean from C#1 to O#2 and O#3": {"r²SCAN": 1.396, "HSE06": 1.381, "PBEsol": 1.403, "RPBE": 1.411}}, "host_crystal": {"primitive_cell_Å": ["-4.7596 0.0000 0.0000", "2.3798 -4.1219 0.0000", "-2.3798 1.3740 4.3321"], "supercell_matrices": {"80 sites": [[-2, -2, 0], [-2, 0, 0], [0, 0, -2]]}}, "run_times": ["r²SCAN relaxation, force constants and local modes, in VASP, in the small cell (80 atoms): 1,734 s on 16 vCPUs (AMD EPYC).", "HSE06 relaxation and displacements, in VASP, in the small cell (80 atoms): 1,657 s on 16 vCPUs (AMD EPYC).", "PBEsol relaxation and displacements, in VASP, in the small cell (80 atoms): 160 s on 16 vCPUs (AMD EPYC).", "RPBE relaxation and displacements, in VASP, in the small cell (80 atoms): 270 s on 16 vCPUs (AMD EPYC).", "r²SCAN single point at another spin, in VASP, in the small cell (80 atoms): 74 s on 16 vCPUs (AMD EPYC)."]}